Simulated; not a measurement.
{"series": "Selective deposition: Ru(EtCp)₂ [bis(ethylcyclopentadienyl)ruthenium] on a layer of EtSH [ethanethiol] on each surface", "what_changes": "the surface", "about": "These values are gathered from the members' own records, and the series may have further members that aren't given here. A pair of members is compared in the methods that have both. The methods disagree on it if two put it in opposite orders, each by more than any stated margin, and it's otherwise too close to tell if one is within that margin. Signs are counted likewise. A percentage is null where the mean size is within the margin. Agreement between methods doesn't show that they're right.", "quantities": [{"quantity": "the whole precursor's adsorption energy on the full layer, in eV", "methods_and_checks": ["Plane-wave PAW DFT on slabs in the DFT code. Learned potentials proposed the structures, r²SCAN+rVV10 converged them, and any other method is a single point on those. Energies have no zero-point terms. Each member has the fastest of its searched reactions, by transition-state theory at 250 °C and 10 Pa, so the sort can change along the series. A product can fall back until its by-product leaves, or until a further step uses it up, which is assumed to take a second. An H atom that splits off an arriving molecule on a metal is assumed not to return. The layer is one packing in a small periodic cell, on an ideal slab, and a missing molecule repeats in every cell. A real layer has a range of gaps, and boundaries and dirt, and can spread aside to make room. A co-reactant can also change it, as by hydrolysing a silane's remaining ligands. So these numbers don't say whether a real film grows. No barrier in a layer has been checked against a measurement. Forty cases on layers were searched again, from another seed and with twice the effort. In r²SCAN+rVV10, 76 bound states moved by 0.06 eV on average (5% of the binding), and three were lower by 0.2 to 0.9 eV. 126 reactions' tops moved by 0.15 eV (13% of their mean distance from the gas's level): 12 were lower by 0.2 to 1.3 eV, and 14 higher by 0.2 to 1.0. So the fastest rate at 250 °C moved over a hundredfold on 17 of 75 faces. Both searches share their potentials and their rules for sites, and can miss the same path. These are calculated steps on ideal slabs, and no forecast of whether or where a film grows, even where the methods agree. A rule that we built on such steps called 22 of 50 published cases of selective deposition rightly (44%), where always saying “no selectivity” gets 25."], "members": [{"member": "bare Ru(0001)", "r²SCAN+rVV10": -0.71, "rev-vdW-DF2": -0.58, "optB88-vdW": -0.87}, {"member": "bare TiN(100)", "r²SCAN+rVV10": -0.65, "rev-vdW-DF2": -0.54, "optB88-vdW": -0.8}]}, {"quantity": "the energy of the fastest reaction's top on the full layer, from the reactants, in eV", "methods_and_checks": ["Plane-wave PAW DFT on slabs in the DFT code. Learned potentials proposed the structures, r²SCAN+rVV10 converged them, and any other method is a single point on those. Energies have no zero-point terms. Each member has the fastest of its searched reactions, by transition-state theory at 250 °C and 10 Pa, so the sort can change along the series. A product can fall back until its by-product leaves, or until a further step uses it up, which is assumed to take a second. An H atom that splits off an arriving molecule on a metal is assumed not to return. The layer is one packing in a small periodic cell, on an ideal slab, and a missing molecule repeats in every cell. A real layer has a range of gaps, and boundaries and dirt, and can spread aside to make room. A co-reactant can also change it, as by hydrolysing a silane's remaining ligands. So these numbers don't say whether a real film grows. No barrier in a layer has been checked against a measurement. Forty cases on layers were searched again, from another seed and with twice the effort. In r²SCAN+rVV10, 76 bound states moved by 0.06 eV on average (5% of the binding), and three were lower by 0.2 to 0.9 eV. 126 reactions' tops moved by 0.15 eV (13% of their mean distance from the gas's level): 12 were lower by 0.2 to 1.3 eV, and 14 higher by 0.2 to 1.0. So the fastest rate at 250 °C moved over a hundredfold on 17 of 75 faces. Both searches share their potentials and their rules for sites, and can miss the same path. These are calculated steps on ideal slabs, and no forecast of whether or where a film grows, even where the methods agree. A rule that we built on such steps called 22 of 50 published cases of selective deposition rightly (44%), where always saying “no selectivity” gets 25."], "members": [{"member": "bare Ru(0001)", "note": "Ru(EtCp)₂ → C₁₄H₁₇Ru* + H*, by C–H scission.", "r²SCAN+rVV10": 2.25, "rev-vdW-DF2": 2.43, "optB88-vdW": 2.15}, {"member": "bare TiN(100)", "note": "[C₂H₅S]* + Ru(EtCp)₂ → EtCp* + [C₂H₅S]Ru(EtCp), where the inhibitor's group is in square brackets. It rises to its products. Somewhere on its path other bonds changed too, or an inhibitor was pushed up."}]}, {"quantity": "the whole precursor's adsorption energy on the layer with one molecule missing, in eV", "methods_and_checks": ["Plane-wave PAW DFT on slabs in the DFT code. Learned potentials proposed the structures, r²SCAN+rVV10 converged them, and any other method is a single point on those. Energies have no zero-point terms. Each member has the fastest of its searched reactions, by transition-state theory at 250 °C and 10 Pa, so the sort can change along the series. A product can fall back until its by-product leaves, or until a further step uses it up, which is assumed to take a second. An H atom that splits off an arriving molecule on a metal is assumed not to return. The layer is one packing in a small periodic cell, on an ideal slab, and a missing molecule repeats in every cell. A real layer has a range of gaps, and boundaries and dirt, and can spread aside to make room. A co-reactant can also change it, as by hydrolysing a silane's remaining ligands. So these numbers don't say whether a real film grows. No barrier in a layer has been checked against a measurement. Forty cases on layers were searched again, from another seed and with twice the effort. In r²SCAN+rVV10, 76 bound states moved by 0.06 eV on average (5% of the binding), and three were lower by 0.2 to 0.9 eV. 126 reactions' tops moved by 0.15 eV (13% of their mean distance from the gas's level): 12 were lower by 0.2 to 1.3 eV, and 14 higher by 0.2 to 1.0. So the fastest rate at 250 °C moved over a hundredfold on 17 of 75 faces. Both searches share their potentials and their rules for sites, and can miss the same path. These are calculated steps on ideal slabs, and no forecast of whether or where a film grows, even where the methods agree. A rule that we built on such steps called 22 of 50 published cases of selective deposition rightly (44%), where always saying “no selectivity” gets 25."], "members": [{"member": "bare Ru(0001)", "r²SCAN+rVV10": -0.66, "rev-vdW-DF2": -0.53, "optB88-vdW": -0.78}, {"member": "bare TiN(100)", "r²SCAN+rVV10": -0.97, "rev-vdW-DF2": -0.85, "optB88-vdW": -1.17}]}, {"quantity": "the energy of the fastest reaction's top on the layer with one molecule missing, from the reactants, in eV", "methods_and_checks": ["Plane-wave PAW DFT on slabs in the DFT code. Learned potentials proposed the structures, r²SCAN+rVV10 converged them, and any other method is a single point on those. Energies have no zero-point terms. Each member has the fastest of its searched reactions, by transition-state theory at 250 °C and 10 Pa, so the sort can change along the series. A product can fall back until its by-product leaves, or until a further step uses it up, which is assumed to take a second. An H atom that splits off an arriving molecule on a metal is assumed not to return. The layer is one packing in a small periodic cell, on an ideal slab, and a missing molecule repeats in every cell. A real layer has a range of gaps, and boundaries and dirt, and can spread aside to make room. A co-reactant can also change it, as by hydrolysing a silane's remaining ligands. So these numbers don't say whether a real film grows. No barrier in a layer has been checked against a measurement. Forty cases on layers were searched again, from another seed and with twice the effort. In r²SCAN+rVV10, 76 bound states moved by 0.06 eV on average (5% of the binding), and three were lower by 0.2 to 0.9 eV. 126 reactions' tops moved by 0.15 eV (13% of their mean distance from the gas's level): 12 were lower by 0.2 to 1.3 eV, and 14 higher by 0.2 to 1.0. So the fastest rate at 250 °C moved over a hundredfold on 17 of 75 faces. Both searches share their potentials and their rules for sites, and can miss the same path. These are calculated steps on ideal slabs, and no forecast of whether or where a film grows, even where the methods agree. A rule that we built on such steps called 22 of 50 published cases of selective deposition rightly (44%), where always saying “no selectivity” gets 25."], "members": [{"member": "bare Ru(0001)", "note": "Ru(EtCp)₂ → C₁₄H₁₇Ru* + H*, by C–H scission.", "r²SCAN+rVV10": 0.48, "rev-vdW-DF2": 0.76, "optB88-vdW": 0.58}, {"member": "bare TiN(100)", "note": "[C₂H₅S]* + Ru(EtCp)₂ → EtCp* + [C₂H₅S]Ru(EtCp), where the inhibitor's group is in square brackets. Its top is a constrained structure, and no saddle.", "r²SCAN+rVV10": 1.44, "rev-vdW-DF2": 1.41, "optB88-vdW": 1.12}]}]}